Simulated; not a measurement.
{"formula": "Rb2K2OAt2", "space_group": "I4/mmm", "property": "orbital make-up of the electronic states", "method": {"name": "r²SCAN+rVV10, with Löwdin's projections of the states", "program": "our DFT code", "known_error": "In our tests on 61 crystals, our DFT code and VASP agreed within 0.05 eV on a centre and 1 point on a share nine times in ten, but another choice of orbitals often changes a share by 10 to 60% of itself, and typically moves a centre by 0.1 eV, or by 0.3 for an early metal's d and 0.7 for a metal's p."}, "notes": ["Our DFT code projects the states on free atoms' orbitals, made orthogonal by Löwdin's method, and our own script averages over energy, so counts and shares are approximate.", "A shell's centre is the mean energy of the middle 80% of its filled states, over all its element's atoms, and its marks are the means around their 10% and 90% points. Its count includes its share of the bonds, so a formally empty shell has one too.", "What a shell has below the lowest energy that is counted, as in the 2s bands of N, O and F, is left out, so its count can be short.", "Energies are from the valence-band top, and states are counted down to −12 eV, or −17 for Rb 4p and K 3p. A shell may have gaps between its marks, so its centre is a mean and needn't be a level. Weight in a distant band can pull a mark far out, and the centre too.", "The shares of the highest filled and the lowest empty state are means over any states that are degenerate with them. Those within 0.3 eV can differ, since a flatter band nearby can outweigh that state.", "These states are calculated without spin–orbit coupling, which would split At 6p and Rb 4p.", "The remaining notes are on the crystal's structure and ground state.", "Nearly all the compounds of At from which the hull is built are copies of like elements' compounds, so a missing competing phase is likelier than usual.", "Spin–orbit coupling, left out unless a result names it, is strong in At. In our r²SCAN tests it raised four astatides' formation energies by 0.2 eV per At atom, lowered KAtF₄'s by as much, and narrowed the astatides' gaps by up to 0.9 eV.", "The gap in r²SCAN+rVV10 is typically 20 to 30% too narrow, by our tests."], "caution": "Some of these results are doubtful; see the notes after them.", "structure": {"cell": {"a": 5.357, "c": 18.272}, "sites": [["Rb", "4e", 0, 0, 0.1469], ["K", "4c", 0, 0.5, 0], ["O", "2a", 0, 0, 0], ["At", "4e", 0, 0, 0.3566]], "relaxed_in": "r²SCAN+rVV10", "starting_structure": "a guess, made by putting other elements into another crystal's structure, with its cell estimated from like compounds, by learned potentials and a fit to DFT's volumes"}, "values": {"filled_shells": {"Rb 4p": {"electrons_per_atom": 6.0, "centre_eV": -11.68, "lower_mark_eV": -11.8, "upper_mark_eV": -11.3}, "K 3p": {"electrons_per_atom": 6.0, "centre_eV": -13.92, "lower_mark_eV": -14.1, "upper_mark_eV": -13.4}, "O 2p": {"electrons_per_atom": 5.4, "centre_eV": -0.33, "lower_mark_eV": -0.6, "upper_mark_eV": -0.1}, "At 6p": {"electrons_per_atom": 5.7, "centre_eV": -3.11, "lower_mark_eV": -3.5, "upper_mark_eV": -2.9}}, "shares_within_0.3_eV_of_the_valence_band_top_percent": {"O 2p": 91, "At 6p": 1, "the rest": 8}, "shares_within_0.3_eV_of_the_conduction_band_bottom_percent": {"At 6p": 2, "O 2p": 1, "the rest": 96}, "shares_of_the_highest_filled_state_percent": {"O 2p": 94, "the rest": 6}, "shares_of_the_lowest_empty_state_percent": {"the rest": 100}}, "ground_state": {"method": "r²SCAN+rVV10", "program": "our DFT code", "energy_above_hull_meV_per_atom": 0, "magnetic_order": "none"}, "notes_on_the_results": {"notes": ["The highest energy at which Rb 4p holds most of the states is −11.29 eV, and the next band begins 7.65 eV above that. The highest energy at which K 3p holds most of the states is −13.19 eV, and the next band begins 1.35 eV above that.", "The rest of the states lies in shells that aren't named, such as most elements' outer s, or in no orbital, as between the atoms. At the conduction-band bottom it is so large that the named shells are a poor description. Most metals' empty p shells aren't projected on, so their neighbours' counts and shares take in part of that weight."]}, "run_times": {"this_property": ["Our DFT code, r²SCAN+rVV10 single point with density of states (7 atoms, 5×5×5 k-mesh, 11×11×11 k-mesh for the density of states): 19 s on 16 vCPUs (Intel Xeon)."]}}